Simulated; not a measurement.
{"series": "Single impacts of Ar on fluorinated monoclinic HfO₂(-111), with 18.3 F per nm², after 4.6 exchanges per nm² of O for 2 F, along the normal, aimed at point 1 of an evenly scattered sequence", "what_changes": "the impact's energy", "about": "These values are gathered from the members' own records, and the series may have further members that aren't given here. A pair of members is compared in the methods that have both. The methods disagree on it if two put it in opposite orders, each by more than any stated margin, and it's otherwise too close to tell if one is within that margin. Signs are counted likewise. A percentage is null where the mean size is within the margin. Agreement between methods doesn't show that they're right.", "quantities": [{"quantity": "the share of its energy that the projectile takes away, in %", "methods_and_checks": ["Each value is from one trajectory of a neutral atom into a slab at rest, by Born–Oppenheimer dynamics in VASP in the functional that is named. It hasn't been checked against measurements. The periodic cells are small, which can change what leaves and the damage. Such cells were tested against much larger ones with Ar, on a learned potential. Where either cell lost an atom off its top, both lost as many in about 70%. The counts of broken bonds differed by 28% of their mean. Bonds are judged by distance."], "members": [{"member": "25 eV", "note": "In r²SCAN: The Ar is reflected, and keeps 1.97 eV (7.9% of its energy). Nothing else leaves within 343 fs. No bond is left broken or new. Its own record lists a doubt.", "r²SCAN": 7.9}, {"member": "50 eV", "note": "In r²SCAN: The Ar is reflected, and keeps 1.92 eV (3.8% of its energy). Nothing else leaves within 430 fs. Once relaxed, atoms of the slab that have moved by over 1 Å: 1 O and 3 F (the deepest began 4.5 Å beneath the host's top), of which 2 took a like atom's place. The furthest move is 2.72 Å. Bonds between its remaining atoms that are broken: 2 Hf–F and 1 Hf–O. New ones: 3 Hf–F (2.12 to 2.37 Å).", "r²SCAN": 3.8}]}, {"quantity": "the projectile's greatest depth beneath the host's highest atom, in Å", "methods_and_checks": ["Each value is from one trajectory of a neutral atom into a slab at rest, by Born–Oppenheimer dynamics in VASP in the functional that is named. It hasn't been checked against measurements."], "members": [{"member": "25 eV", "note": "Its own record lists a doubt.", "r²SCAN": 2.45}, {"member": "50 eV", "r²SCAN": 3.35}]}, {"quantity": "the greatest kinetic energy of any of the slab's atoms, in eV", "methods_and_checks": ["Each value is from one trajectory of a neutral atom into a slab at rest, by Born–Oppenheimer dynamics in VASP in the functional that is named. It hasn't been checked against measurements."], "members": [{"member": "25 eV", "note": "Its own record lists a doubt.", "r²SCAN": 7.95}, {"member": "50 eV", "r²SCAN": 14.73}]}, {"quantity": "the potential energy at the step with the greatest force on the projectile, in eV", "methods_and_checks": ["Single points in VASP on structures from one r²SCAN trajectory for each member, counted from the slab at rest and the projectile far away. All the methods share those structures, and what an impact leaves is partly chance, so their agreement doesn't make a jump between members a trend. No such energy has been checked against a measurement."], "members": [{"member": "25 eV", "note": "Its own record lists a doubt.", "r²SCAN": 7.21, "r²SCAN+rVV10": 7.03, "PBEsol": 6.79, "RPBE": 7.9}, {"member": "50 eV", "r²SCAN": 12.45, "r²SCAN+rVV10": 12.25, "PBEsol": 11.77, "RPBE": 13.1}], "agreement": {"margin": 0.2, "all methods": {"on_each_member's_sign": {"agree": 2, "disagree": 0}, "on_each_pair's_order": {"agree": 1, "disagree": 0}}, "r²SCAN+rVV10 against r²SCAN": {"on_each_member's_sign": {"agree": 2, "disagree": 0}, "on_each_pair's_order": {"agree": 1, "disagree": 0}, "mean_difference": -0.19, "mean_absolute_difference_as_percent_of_the_mean_size": 1.9, "mean_absolute_difference_in_changes_between_members_as_percent_of_their_mean_size": 0.4}, "PBEsol against r²SCAN": {"on_each_member's_sign": {"agree": 2, "disagree": 0}, "on_each_pair's_order": {"agree": 1, "disagree": 0}, "mean_difference": -0.55, "mean_absolute_difference_as_percent_of_the_mean_size": 5.6, "mean_absolute_difference_in_changes_between_members_as_percent_of_their_mean_size": 5.0}, "RPBE against r²SCAN": {"on_each_member's_sign": {"agree": 2, "disagree": 0}, "on_each_pair's_order": {"agree": 1, "disagree": 0}, "mean_difference": 0.67, "mean_absolute_difference_as_percent_of_the_mean_size": 6.8, "mean_absolute_difference_in_changes_between_members_as_percent_of_their_mean_size": 0.8}}}]}